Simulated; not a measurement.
{"material": "P2₁/m ZrS₃(001) on I4₁/amd ZrSiO₄(110)", "family": "junctions of semiconductors and insulators", "design": {"substrate": "ZrSiO4", "film": "ZrS3", "fit": 1}, "method": "One abrupt interface between two stoichiometric slabs in vacuum, at 0 K, with the film strained to the substrate. Indices are on the axes of each space group's standard setting. Each crystal was relaxed beforehand in r²SCAN+rVV10 in VASP. The learned potential PET-MAD ranked its faces and endings, and with D3 chose the arrangement, and but for magnetic metals and some other magnets set the film's thinning and inner displacements and each slab's far face, which DFT holds as they are. r²SCAN+rVV10 in our DFT code (PAW, 480 eV, dipole correction) relaxed up to 6 Å on each side of the interface, and the same atoms of each slab alone, for up to three pairs of endings. The values are those of the pair with the highest work of separation less the cost of its two cuts, which is the potential's less what the bare slabs gain in DFT. Band edges are those of the unstrained bulk crystals in HSE06, plus any spin–orbit shift from r²SCAN in VASP, lined up by the atoms' potentials in each slab's middle, and followed to the interface along any field there.", "check_against_measurements": {"summary": "The valence offsets were compared with published measurements on 103 pairs, whatever face was measured, and the conduction offsets on 40, many of them derived from measured gaps. They were 0.91 and 0.93 eV off (root mean square). Half of the valence offsets were within 0.38 eV, but 19 missed by over 1 eV, and the worst by 3.9 eV. Sorted afterwards, those with a face that is said to be made neutral by a partly filled plane, or with a warning of a field, did no better than predicting no change, and those with a gap of over 6 eV were about 1.2 eV off. The work and the dipole are unchecked. About a fifth of the library was added after this comparison: most of its magnets, ordered alloys and semimetals, every crystal of over 24 atoms, and those with Pr, Nd or a noble gas.", "properties": {"valence offset": {"bar": "missed, with a mean error in a change of 0.92 eV, against a bar of 0.35 and 1.76 for predicting no change", "least_change_taken_as_resolved": "0.95 eV"}, "conduction offset": {"bar": "missed, with a mean error in a change of 0.70 eV, against a bar of 0.35 and 1.42 for predicting no change", "least_change_taken_as_resolved": "0.95 eV"}}}, "warnings": ["Nothing tests how far the two crystals would react in time, or whether this interface could be grown. Other faces, endings or oxygen contents can give very different values."], "substrate": {"formula": "ZrSiO4", "space_group": "I4_1/amd", "lattice_lengths_A": [6.605, 6.605, 5.99], "face": "(110)", "cells_in_the_ending": 1, "outer_planes_before_relaxing": "O₂, ZrSi at 0.9 Å, O₂ at 1.7 Å, O₂ at 2.3 Å", "on_the_relaxed_bare_face": "each element's outermost atom lies at a depth of 0.0 Å for O, 0.8 Å for Si and 1.0 Å for Zr", "hse06_gap_eV": 6.49, "r2scan_rvv10_gap_without_spin_orbit_coupling_eV": 5.27, "spin_orbit_coupling_included": true, "bare_ionisation_energy_eV": 9.27, "bare_electron_affinity_eV": 2.78}, "film": {"formula": "ZrS3", "space_group": "P2_1/m", "lattice_lengths_A": [5.143, 3.637, 9.022], "face": "(001)", "cells_in_the_ending": 1, "outer_planes_before_relaxing": "S₂, Zr at 1.6 Å, S at 2.5 Å", "on_the_relaxed_bare_face": "each element's outermost atom lies at a depth of 0.0 Å for S and 1.6 Å for Zr", "note": "The lattice lengths are the unstrained crystal's, and the bare levels the strained film's.", "hse06_gap_eV": 1.97, "r2scan_rvv10_gap_without_spin_orbit_coupling_eV": 1.43, "spin_orbit_coupling_included": true, "bare_ionisation_energy_eV": 6.64, "bare_electron_affinity_eV": 4.67}, "fit": "3 cells of ZrS₃(001) on 2 of ZrSiO₄(110), with [1-10] along [001], in 56.0 Å² and 168 atoms; the film is strained by +4.9% and −4.9% in the plane and +0.2% along its normal", "values": {"valence_offset_eV": 2.58, "conduction_offset_eV": -1.94, "work_of_separation_J_per_m2": 0.24, "shortest_distance_across_A": 3.16, "interface_dipole_eV": -0.05, "alignment": "straddling (type I), with the lower conduction edge in ZrS₃ and the higher valence edge in ZrS₃"}, "standard_errors": {}, "definitions": {"valence_offset_eV": "The film's valence edge less the substrate's.", "conduction_offset_eV": "The film's conduction edge less the substrate's.", "work_of_separation_J_per_m2": "The energy to part the interface into two relaxed slabs, with the film still strained.", "shortest_distance_across_A": "The shortest distance between an atom of the substrate and one of the film.", "interface_dipole_eV": "How far joining raises the film's levels against the substrate's, from where a common vacuum level puts them."}, "search": ["the learned potential PET-MAD, with D3's dispersion, relaxed 32 placings, and has a work of separation of 0.24 J/m² for this one", "ZrSiO₄ ends, before relaxing and in one cell of its face, in O₂, ZrSi at 0.9 Å, O₂ at 1.7 Å, O₂ at 2.3 Å", "ZrS₃ ends, before relaxing and in one cell of its face, in S₂, Zr at 1.6 Å, S at 2.5 Å"], "other_endings": [], "bonding": "shortest distance across 3.16 Å (S–O, the film's atom first); contacts within 1.17 times their covalent radii and 0.7 Å of both atoms' shortest: none", "structure": {"cell_A": [[3.233, 5.042, 0.0], [-7.864, 5.042, 0.0], [0.0, 0.0, 60.48]], "symbols": "O O Zr Si O O O O Zr Si O O O O Zr Si O O O O Zr Si O O O O Zr Si O O O O Zr Si O O O O Zr Si O O O O Zr Si O O O O Zr Si O O O O Zr Si O O O O Zr Si O O O O Zr Si O O O O Zr Si O O O O Zr Si O O O O Zr Si O O O O Zr Si O O S S Zr S S Zr S S S S Zr S S Zr S S S S Zr S S Zr S S S S Zr S S Zr S S S S Zr S S Zr S S S S Zr S S Zr S S S S Zr S S Zr S S S S Zr S S Zr S S S S Zr S S Zr S S", "substrate_atoms": 96, "positions_from_the_learned_potential_A": [[-3.67, 6.14, 7.8], [-0.95, 3.94, 7.78], [0.46, 5.04, 8.83], [-1.16, 2.52, 8.59], [-4.83, 7.28, 9.53], [0.18, 2.82, 9.54], [-6.54, 5.46, 10.23], [1.9, 4.63, 10.24], [1.62, 2.52, 11.06], [-2.32, 5.04, 11.09], [-0.14, 1.36, 11.95], [-4.49, 8.72, 11.94], [0.6, 3.68, 12.54], [-5.23, 6.41, 12.54], [-1.16, 2.52, 13.41], [0.46, 5.04, 13.41], [-0.85, 4.6, 14.27], [-3.79, 5.48, 14.27], [-4.94, 8.0, 14.88], [0.31, 2.08, 14.88], [-2.32, 5.04, 15.74], [1.62, 2.52, 15.74], [1.47, 3.89, 16.6], [-6.1, 6.2, 16.6], [-3.33, 6.2, 17.22], [-1.3, 3.89, 17.22], [-5.09, 5.04, 18.08], [-1.16, 2.52, 18.08], [-4.78, 7.12, 18.94], [0.15, 2.96, 18.94], [-6.56, 5.48, 19.55], [1.93, 4.6, 19.55], [1.62, 2.52, 20.41], [-2.32, 5.04, 20.41], [-0.14, 1.36, 21.28], [-4.49, 8.72, 21.29], [0.6, 3.68, 21.87], [-5.23, 6.41, 21.89], [-1.16, 2.52, 22.74], [0.46, 5.04, 22.72], [-0.87, 4.63, 23.58], [-3.77, 5.46, 23.61], [-4.9, 7.86, 24.3], [0.26, 2.22, 24.26], [3.21, 5.03, 24.99], [1.59, 2.52, 25.22], [1.76, 3.94, 26.01], [-6.48, 6.14, 26.03], [-1.35, 1.09, 7.8], [-3.26, 8.98, 7.78], [-5.09, 5.04, 8.83], [-3.47, 7.56, 8.59], [-2.51, 2.24, 9.53], [-2.13, 7.86, 9.54], [-0.99, 5.46, 10.23], [-3.65, 4.63, 10.24], [-3.93, 2.52, 11.06], [3.23, 5.04, 11.09], [-2.45, 6.4, 11.95], [-2.18, 3.68, 11.94], [-4.95, 3.68, 12.54], [0.32, 6.41, 12.54], [-3.47, 7.56, 13.41], [-5.09, 5.04, 13.41], [-6.39, 4.6, 14.27], [1.76, 5.48, 14.27], [-2.63, 2.96, 14.88], [-2.0, 7.12, 14.88], [-4.63, 10.08, 15.74], [-0.7, 7.56, 15.74], [-4.08, 3.89, 16.6], [-0.55, 6.2, 16.6], [-1.01, 1.15, 17.22], [-3.62, 8.93, 17.22], [0.46, 5.04, 18.08], [-3.47, 7.56, 18.08], [-2.46, 2.08, 18.94], [-2.17, 8.0, 18.94], [-1.01, 5.48, 19.55], [-3.62, 4.6, 19.55], [-0.7, 7.56, 20.41], [-4.63, 10.08, 20.41], [-2.45, 6.4, 21.29], [-2.18, 3.68, 21.28], [-4.95, 3.68, 21.9], [0.32, 6.41, 21.87], [-3.47, 7.56, 22.77], [-5.09, 5.04, 22.75], [-6.42, 4.63, 23.6], [1.77, 5.46, 23.59], [-2.58, 2.84, 24.26], [-2.05, 7.27, 24.32], [-2.3, 5.04, 24.99], [-3.91, 2.52, 25.23], [-3.71, 3.94, 26.05], [-0.82, 6.13, 26.0], [-3.58, 5.57, 52.7], [-3.15, 2.58, 52.69], [-1.28, 1.55, 51.14], [-1.51, 4.08, 50.18], [0.1, 6.6, 49.28], [-3.36, 4.08, 48.33], [-1.48, 3.04, 46.79], [-1.54, 5.1, 46.77], [0.04, 6.72, 43.73], [-3.27, 3.73, 43.72], [-1.39, 2.7, 42.17], [-1.62, 5.22, 41.23], [-3.24, 2.7, 40.31], [-3.47, 5.22, 39.37], [-1.58, 4.18, 37.82], [-1.18, 1.2, 37.8], [-3.3, 2.82, 34.76], [-3.38, 4.88, 34.76], [-1.49, 3.84, 33.2], [-1.26, 1.32, 32.25], [-3.34, 3.83, 31.36], [0.13, 6.36, 30.38], [-1.74, 5.32, 28.87], [-1.26, 2.36, 28.84], [0.12, 5.57, 52.7], [0.55, 2.58, 52.69], [-5.45, 6.6, 51.14], [2.19, 4.08, 50.18], [0.57, 1.55, 49.28], [0.34, 4.08, 48.33], [-5.64, 8.08, 46.79], [2.16, 5.1, 46.77], [0.5, 1.67, 43.73], [0.43, 3.73, 43.72], [-5.55, 7.74, 42.17], [2.08, 5.22, 41.23], [0.46, 2.7, 40.31], [0.23, 5.22, 39.37], [2.11, 4.18, 37.82], [-5.35, 6.24, 37.8], [0.4, 2.82, 34.76], [0.32, 4.88, 34.76], [2.21, 3.84, 33.2], [-5.43, 6.36, 32.27], [0.36, 3.84, 31.35], [0.6, 1.32, 30.39], [2.0, 5.33, 28.84], [-5.42, 7.37, 28.85], [-7.28, 5.57, 52.7], [-3.62, 7.63, 52.69], [-1.75, 6.6, 51.14], [-5.21, 4.08, 50.18], [-3.6, 6.6, 49.28], [-3.83, 9.12, 48.33], [-1.95, 8.08, 46.79], [-5.24, 5.1, 46.77], [-3.66, 6.72, 43.73], [-3.74, 8.78, 43.72], [-1.85, 7.74, 42.17], [-5.32, 5.22, 41.23], [-3.7, 7.74, 40.31], [-7.17, 5.22, 39.37], [-5.28, 4.18, 37.82], [-1.65, 6.24, 37.8], [-3.77, 7.86, 34.76], [-7.08, 4.88, 34.76], [-5.19, 3.84, 33.2], [-1.71, 6.36, 32.26], [-3.81, 8.88, 31.36], [-3.58, 6.36, 30.42], [-5.4, 5.31, 28.9], [-1.75, 7.38, 28.86]], "relaxed_positions_A": [[-3.67, 6.14, 7.8], [-0.95, 3.94, 7.78], [0.46, 5.04, 8.83], [-1.16, 2.52, 8.59], [-4.83, 7.28, 9.53], [0.18, 2.82, 9.54], [-6.54, 5.46, 10.23], [1.9, 4.63, 10.24], [1.62, 2.52, 11.06], [-2.32, 5.04, 11.09], [-0.14, 1.36, 11.95], [-4.49, 8.72, 11.94], [0.6, 3.68, 12.54], [-5.23, 6.41, 12.54], [-1.16, 2.52, 13.41], [0.46, 5.04, 13.41], [-0.85, 4.6, 14.27], [-3.79, 5.48, 14.27], [-4.94, 8.0, 14.88], [0.31, 2.08, 14.88], [-2.32, 5.04, 15.74], [1.62, 2.52, 15.74], [1.47, 3.89, 16.6], [-6.1, 6.2, 16.6], [-3.33, 6.2, 17.22], [-1.3, 3.89, 17.22], [-5.09, 5.04, 18.08], [-1.16, 2.52, 18.08], [-4.78, 7.12, 18.94], [0.15, 2.96, 18.94], [-6.56, 5.48, 19.55], [1.93, 4.6, 19.55], [1.62, 2.52, 20.41], [-2.32, 5.04, 20.41], [-0.14, 1.37, 21.28], [-4.49, 8.72, 21.28], [0.6, 3.68, 21.87], [-5.23, 6.4, 21.89], [-1.16, 2.52, 22.75], [0.46, 5.04, 22.72], [-0.87, 4.62, 23.57], [-3.76, 5.47, 23.6], [-4.9, 7.86, 24.29], [0.27, 2.21, 24.25], [3.21, 5.04, 24.99], [1.6, 2.52, 25.21], [1.75, 3.96, 25.98], [-6.46, 6.14, 26.01], [-1.35, 1.09, 7.8], [-3.26, 8.98, 7.78], [-5.09, 5.04, 8.83], [-3.47, 7.56, 8.59], [-2.51, 2.24, 9.53], [-2.13, 7.86, 9.54], [-0.99, 5.46, 10.23], [-3.65, 4.63, 10.24], [-3.93, 2.52, 11.06], [3.23, 5.04, 11.09], [-2.45, 6.4, 11.95], [-2.18, 3.68, 11.94], [-4.95, 3.68, 12.54], [0.32, 6.41, 12.54], [-3.47, 7.56, 13.41], [-5.09, 5.04, 13.41], [-6.39, 4.6, 14.27], [1.76, 5.48, 14.27], [-2.63, 2.96, 14.88], [-2.0, 7.12, 14.88], [-4.63, 10.08, 15.74], [-0.7, 7.56, 15.74], [-4.08, 3.89, 16.6], [-0.55, 6.2, 16.6], [-1.01, 1.15, 17.22], [-3.62, 8.93, 17.22], [0.46, 5.04, 18.08], [-3.47, 7.56, 18.08], [-2.46, 2.08, 18.94], [-2.17, 8.0, 18.94], [-1.01, 5.48, 19.55], [-3.62, 4.6, 19.55], [-0.7, 7.56, 20.41], [-4.63, 10.08, 20.41], [-2.46, 6.41, 21.28], [-2.17, 3.68, 21.27], [-4.94, 3.68, 21.89], [0.31, 6.41, 21.87], [-3.47, 7.56, 22.76], [-5.09, 5.04, 22.74], [-6.41, 4.62, 23.59], [1.78, 5.47, 23.57], [-2.58, 2.84, 24.26], [-2.05, 7.27, 24.3], [-2.3, 5.04, 25.0], [-3.92, 2.53, 25.22], [-3.73, 3.95, 26.02], [-0.82, 6.12, 25.98], [-3.58, 5.56, 52.7], [-3.15, 2.58, 52.7], [-1.28, 1.55, 51.14], [-1.51, 4.07, 50.19], [0.1, 6.59, 49.29], [-3.36, 4.07, 48.34], [-1.48, 3.03, 46.79], [-1.54, 5.09, 46.77], [0.04, 6.71, 43.73], [-3.27, 3.73, 43.73], [-1.38, 2.7, 42.17], [-1.62, 5.22, 41.23], [-3.23, 2.7, 40.31], [-3.47, 5.22, 39.38], [-1.58, 4.18, 37.83], [-1.18, 1.19, 37.81], [-3.3, 2.81, 34.77], [-3.38, 4.87, 34.76], [-1.49, 3.84, 33.21], [-1.26, 1.32, 32.26], [-3.34, 3.83, 31.35], [0.13, 6.36, 30.4], [-1.76, 5.3, 28.89], [-1.23, 2.34, 28.8], [0.12, 5.56, 52.7], [0.55, 2.58, 52.7], [-5.44, 6.59, 51.14], [2.19, 4.07, 50.19], [0.57, 1.55, 49.29], [0.34, 4.07, 48.34], [-5.64, 8.08, 46.79], [2.16, 5.09, 46.77], [0.5, 1.67, 43.73], [0.43, 3.73, 43.73], [-5.55, 7.74, 42.17], [2.08, 5.22, 41.23], [0.46, 2.7, 40.31], [0.23, 5.22, 39.38], [2.11, 4.18, 37.83], [-5.35, 6.24, 37.81], [0.4, 2.81, 34.77], [0.32, 4.87, 34.76], [2.21, 3.84, 33.21], [-5.43, 6.36, 32.28], [0.36, 3.84, 31.35], [0.6, 1.32, 30.41], [1.98, 5.31, 28.88], [-5.39, 7.37, 28.84], [-7.28, 5.56, 52.7], [-3.61, 7.63, 52.7], [-1.75, 6.59, 51.14], [-5.21, 4.07, 50.19], [-3.6, 6.59, 49.29], [-3.83, 9.12, 48.34], [-1.94, 8.08, 46.79], [-5.24, 5.09, 46.77], [-3.66, 6.71, 43.73], [-3.74, 8.77, 43.73], [-1.85, 7.74, 42.17], [-5.32, 5.22, 41.23], [-3.7, 7.74, 40.31], [-7.17, 5.22, 39.38], [-5.28, 4.18, 37.83], [-1.65, 6.24, 37.81], [-3.77, 7.86, 34.77], [-7.07, 4.87, 34.76], [-5.19, 3.84, 33.21], [-1.71, 6.36, 32.27], [-3.81, 8.88, 31.36], [-3.57, 6.36, 30.43], [-5.43, 5.3, 28.9], [-1.72, 7.37, 28.84]], "largest_force_eV_per_A": 0.046}, "run_times": ["structure search with the learned potential PET-MAD and D3 (168 atoms): 450 s on 16 vCPUs (AMD EPYC).", "r²SCAN+rVV10 potentials and edges of a bulk crystal in our DFT code, 2 runs (8 to 12 atoms): 5 to 8 s each on 16 vCPUs (AMD EPYC).", "HSE06 band edges of a bulk crystal in our DFT code, 2 runs (8 to 12 atoms): 9 s each on 16 vCPUs (AMD EPYC).", "r²SCAN+rVV10 relaxation of a slab in our DFT code, 3 runs (72 to 168 atoms): 56 to 334 s each on 16 vCPUs (AMD EPYC, Intel Xeon).", "r²SCAN+rVV10 single point of a slab in our DFT code, 3 runs (72 to 168 atoms): 17 to 166 s each on 16 vCPUs (AMD EPYC, Intel Xeon)."]}